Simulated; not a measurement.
{"series": "Thermal ALD on Ir(211) from Ir(acac)3", "what_changes": "the co-reactant", "about": "These values are gathered from the members' own records, and the series may have further members that aren't given here. A pair of members is compared in the methods that have both. The methods disagree on it if two put it in opposite orders, each by more than any stated margin, and it's otherwise too close to tell if one is within that margin. Signs are counted likewise. A percentage is null where the mean size is within the margin. Agreement between methods doesn't show that they're right.", "quantities": [{"quantity": "the lowest temperature at which the film grows, limited or not, in K", "methods_and_checks": ["Our own mean-field simulations of thermal ALD on one face of the film, every 25 °C from 50 to 650 °C, with rate constants from plane-wave DFT: rev-vdW-DF2's structures and vibrations, and each functional's single points. Doses are 10 Pa of the precursor for 2 s and 100 Pa of each co-reactant for 10 s. optB88-vdW is close kin to rev-vdW-DF2, and RPBE has no dispersion, which can give a molecule a false barrier to landing. The model has only the film's own surface and buries free carbon only where a quantity says so, so it can miss the decomposition that ends a real window. It assumes that by-products never return, so that an uphill cycle can run, that a dose of Si or B limits itself, and that just one layer of a compound film can react in a cycle, and mixes freely. It also assumes that H and a co-reactant's own species don't crowd the precursor's, though in DFT's layers they do. Many windows rest on that, so a note gives rev-vdW-DF2's value with shared crowding where it differs. Each cycle has its own list of steps, whose choice can change a carbon-bearing precursor's growth hundreds of times, and decide whether there is any. A full layer can jam, since a step's products need their whole size in it, which can give a false lack of growth. Growth can be very sensitive to those sizes: making one residue 7% smaller cut one cycle's a hundredfold, and giving fragments that differ only in H their own sizes, in place of one, moved some onsets by over 200 K, in several functionals alike. Growth counts as the film's where it's near its composition, the precursor doesn't go on depositing with its residues, and no one foreign solid stays favoured, with over one atom a nm² of its foreign elements on the face, through all the doses (in unlimited growth, the precursor's) of the last cycle, or of most of the last ones where they swing. One usually is after some dose, so a real film may be impure. Growth doesn't count as self-limited where a longer dose of the precursor, or of a co-reactant with Al or Zn, was found to raise the deposit steeply, to several layers. All four functionals put every checked deposition from a halide, a carbonyl or RuO4 too far uphill, by about half of its enthalpy's mean size, so a lack of growth, or etching, may be false even where they agree. This model missed our pass mark against published processes (70% of each outcome right, and temperatures within 50 K, better than guessing their median and 75% in order). So did an earlier version, whose cases guided its changes. It ran at its own doses, on flat faces, and is fitted to no case, but wasn't built blind to any. Growth counted, self-limited or not, at any temperature that the paper tried, unless one foreign solid stayed favoured. The figures are rev-vdW-DF2's. Its new cases are too few for a pass. Of 6 processes that grew the metal, it grew it in 3, but all of those are just old cases with one more dose. In 6 that grew an oxide or a nitride, it grew no metal, but nothing else either. For 7 precursors, its temperatures of decomposition were a mean 219 K from the published ones (42% of the absolute temperature; +162 K with its sign), or 120 K (23%; +40 K) if their carbon can become graphite, against 85 K for guessing their median. Many of the published ones are only upper bounds, and one is disputed. On the old cases, which are no test of the changes, it grew the metal in 19 of the 24 that did (RPBE in 4, and rev-vdW-DF2 in 2 if every adsorbate crowds every other), and wrongly in 3 of the 11 that didn't. It was off by 78 K (16%; +58 K) in 18 lowest reported temperatures of growth, against 47 K for guessing, and by 267 K (50%; +255 K) in 8 of decomposition, or 126 K (24%; +37 K) with graphite, against 86 K. Temperatures outside 50 to 650 °C count as those ends, and without graphite 9 of the 15 precursors didn't decompose below 650 °C. Most of the processes that grew the metal burn the ligands of Ru, Rh or Ir, and none confirms the model's growth from a chloride, or of a silicide or an aluminide. The model also missed our pass mark on published processes for Co, Cu, Ni, Pt, W and four nitrides, with no silicide or aluminide among them. They were listed beforehand, but the model was then changed after runs on closely related cycles, and a few weren't calculated. In rev-vdW-DF2 it grew the metal in 13 of 15 that did (7 if every adsorbate crowds every other, and 4 in RPBE), though two of those were only a Cu precursor's own decomposition. The count stayed at 13 until more of nitrogen's steps were added, which made it 14, but that came after these results had been seen, so the gain is no test. It grew the metal in just 2 of 12 more that had been set aside as poorer tests. It grew a conducting nitride in 2 of 10 that did, and only from 450 °C. Of 28 that gave an oxide, another nitride or nothing, it wrongly grew the conductor in 11 (4 with that crowding), and nothing in 14. With O₂ or O₃ as the only co-reactant, all 12 processes of Co, Cu, Ni and W really gave oxides, but it gave the metal in 7. It was off by a mean 122 K (23% of the absolute temperature; +89 K with its sign) in 11 lowest reported temperatures of growth, most of all on the nitrides, against 79 K for guessing their median. In 11 temperatures of decomposition, many only bounds and none on Cu or Ni, it was off by 264 K (51%; +264 K), or 135 K (26%; +84 K) with graphite, against 66 K. Those figures count as 650 °C the 2 that didn't grow below that, and the 7 that didn't decompose (1 with graphite)."], "members": [{"member": "B2H6", "note": "None up to 923 K in rev-vdW-DF2, r²SCAN+rVV10, optB88-vdW and RPBE. In the model all sites are alike, and each fragment and top has the best place that was found, so on this face every site can act as the step's edge, and the terraces have no paths of their own. The precursor's carbon has no sink in the model's main runs, so any that stays shuts the face, and limits the growth by assumption. A lack of deposition by the precursor alone, or a window's upper end, is therefore no sign that it's stable. In the other limit, if its carbon can also become graphite with no barrier, which may be too easy, the precursor alone first goes on depositing at 250 °C in rev-vdW-DF2. Only bare C atoms and chains become graphite, so any other fragments can jam the face, and delay that by over 100 K. Near or below the simulated amounts of B*, DFT's layers rebuild the face or react, so their saturation is unsure, and a real face may go on reacting."}, {"member": "CH3OH", "note": "None up to 923 K in rev-vdW-DF2, r²SCAN+rVV10, optB88-vdW and RPBE. In the model all sites are alike, and each fragment and top has the best place that was found, so on this face every site can act as the step's edge, and the terraces have no paths of their own. The precursor's carbon has no sink in the model's main runs, so any that stays shuts the face, and limits the growth by assumption. A lack of deposition by the precursor alone, or a window's upper end, is therefore no sign that it's stable. In the other limit, if its carbon can also become graphite with no barrier, which may be too easy, the precursor alone first goes on depositing at 250 °C in rev-vdW-DF2. Only bare C atoms and chains become graphite, so any other fragments can jam the face, and delay that by over 100 K."}, {"member": "H2", "note": "None up to 923 K in RPBE. At 325 °C rev-vdW-DF2 favours solid C after Ir(acac)3, by 0.65 eV an atom. The model keeps such atoms on top, for another dose to remove, so a real film may be less pure, or that solid. In the model all sites are alike, and each fragment and top has the best place that was found, so on this face every site can act as the step's edge, and the terraces have no paths of their own. The precursor's carbon has no sink in the model's main runs, so any that stays shuts the face, and limits the growth by assumption. A lack of deposition by the precursor alone, or a window's upper end, is therefore no sign that it's stable. In the other limit, if its carbon can also become graphite with no barrier, which may be too easy, the precursor alone first goes on depositing at 250 °C in rev-vdW-DF2. Only bare C atoms and chains become graphite, so any other fragments can jam the face, and delay that by over 100 K.", "rev-vdW-DF2": 498.0, "r²SCAN+rVV10": 523.0, "optB88-vdW": 498.0}, {"member": "H2O", "note": "None up to 923 K in RPBE. With shared crowding, 548 K. The cycles already deposit from 473 K in rev-vdW-DF2 (solid C), 473 K in r²SCAN+rVV10 (solid C) and 473 K in optB88-vdW (solid C), and only the favouring of that solid keeps this from counting. How much of it would form wasn't calculated. At 325 °C rev-vdW-DF2 favours solid C after Ir(acac)3, by 0.64 eV an atom. The model keeps such atoms on top, for another dose to remove, so a real film may be less pure, or that solid. In the model all sites are alike, and each fragment and top has the best place that was found, so on this face every site can act as the step's edge, and the terraces have no paths of their own. The precursor's carbon has no sink in the model's main runs, so any that stays shuts the face, and limits the growth by assumption. A lack of deposition by the precursor alone, or a window's upper end, is therefore no sign that it's stable. In the other limit, if its carbon can also become graphite with no barrier, which may be too easy, the precursor alone first goes on depositing at 250 °C in rev-vdW-DF2. Only bare C atoms and chains become graphite, so any other fragments can jam the face, and delay that by over 100 K.", "rev-vdW-DF2": 498.0, "r²SCAN+rVV10": 523.0, "optB88-vdW": 498.0}, {"member": "HCOOH", "note": "None up to 923 K in RPBE. With shared crowding, 573 K. The cycles already deposit from 523 K in rev-vdW-DF2 (solid C), 548 K in r²SCAN+rVV10 (solid C) and 523 K in optB88-vdW (solid C), and only the favouring of that solid keeps this from counting. How much of it would form wasn't calculated. At 375 °C rev-vdW-DF2 favours solid C after Ir(acac)3, by 0.63 eV an atom. The model keeps such atoms on top, for another dose to remove, so a real film may be less pure, or that solid. In the model all sites are alike, and each fragment and top has the best place that was found, so on this face every site can act as the step's edge, and the terraces have no paths of their own. The precursor's carbon has no sink in the model's main runs, so any that stays shuts the face, and limits the growth by assumption. A lack of deposition by the precursor alone, or a window's upper end, is therefore no sign that it's stable. In the other limit, if its carbon can also become graphite with no barrier, which may be too easy, the precursor alone first goes on depositing at 250 °C in rev-vdW-DF2. Only bare C atoms and chains become graphite, so any other fragments can jam the face, and delay that by over 100 K.", "rev-vdW-DF2": 598.0, "r²SCAN+rVV10": 623.0, "optB88-vdW": 598.0}, {"member": "N2H4", "note": "None up to 923 K in RPBE. With shared crowding, 498 K. The cycles already deposit from 573 K in rev-vdW-DF2 (solid C), 548 K in r²SCAN+rVV10 (solid C) and 523 K in optB88-vdW (solid C), and only the favouring of that solid keeps this from counting. How much of it would form wasn't calculated. At 375 °C rev-vdW-DF2 favours solid C after Ir(acac)3, by 0.63 eV an atom. The model keeps such atoms on top, for another dose to remove, so a real film may be less pure, or that solid. In the model all sites are alike, and each fragment and top has the best place that was found, so on this face every site can act as the step's edge, and the terraces have no paths of their own. The precursor's carbon has no sink in the model's main runs, so any that stays shuts the face, and limits the growth by assumption. A lack of deposition by the precursor alone, or a window's upper end, is therefore no sign that it's stable. In the other limit, if its carbon can also become graphite with no barrier, which may be too easy, the precursor alone first goes on depositing at 250 °C in rev-vdW-DF2. Only bare C atoms and chains become graphite, so any other fragments can jam the face, and delay that by over 100 K.", "rev-vdW-DF2": 598.0, "r²SCAN+rVV10": 648.0, "optB88-vdW": 598.0}, {"member": "NH3", "note": "None up to 923 K in RPBE. With shared crowding, 573 K. The cycles already deposit from 523 K in rev-vdW-DF2 (solid C), 523 K in r²SCAN+rVV10 (solid C) and 523 K in optB88-vdW (solid C), and only the favouring of that solid keeps this from counting. How much of it would form wasn't calculated. At 350 °C rev-vdW-DF2 favours solid C after Ir(acac)3, by 0.64 eV an atom. The model keeps such atoms on top, for another dose to remove, so a real film may be less pure, or that solid. In the model all sites are alike, and each fragment and top has the best place that was found, so on this face every site can act as the step's edge, and the terraces have no paths of their own. The precursor's carbon has no sink in the model's main runs, so any that stays shuts the face, and limits the growth by assumption. A lack of deposition by the precursor alone, or a window's upper end, is therefore no sign that it's stable. In the other limit, if its carbon can also become graphite with no barrier, which may be too easy, the precursor alone first goes on depositing at 250 °C in rev-vdW-DF2. Only bare C atoms and chains become graphite, so any other fragments can jam the face, and delay that by over 100 K.", "rev-vdW-DF2": 548.0, "r²SCAN+rVV10": 573.0, "optB88-vdW": 548.0}, {"member": "O2", "note": "None up to 923 K in RPBE. With shared crowding, none. The cycles already deposit from 448 K in rev-vdW-DF2 (solid IrO2) and 448 K in r²SCAN+rVV10 (solid C), and only the favouring of that solid keeps this from counting. How much of it would form wasn't calculated. At 275 °C rev-vdW-DF2 favours solid C after Ir(acac)3, by 0.66 eV an atom; and IrO2 after O2, by 0.44 eV an atom. The model keeps such atoms on top, for another dose to remove, so a real film may be less pure, or that solid. In the model all sites are alike, and each fragment and top has the best place that was found, so on this face every site can act as the step's edge, and the terraces have no paths of their own. The precursor's carbon has no sink in the model's main runs, so any that stays shuts the face, and limits the growth by assumption. A lack of deposition by the precursor alone, or a window's upper end, is therefore no sign that it's stable. In the other limit, if its carbon can also become graphite with no barrier, which may be too easy, the precursor alone first goes on depositing at 250 °C in rev-vdW-DF2. Only bare C atoms and chains become graphite, so any other fragments can jam the face, and delay that by over 100 K. IrO2 or IrO3 leaves as fast as its vapour pressure in the model allows at 325 to 650 °C in rev-vdW-DF2; 500 to 650 °C in r²SCAN+rVV10; 325 to 650 °C in optB88-vdW. That rate is an upper bound, and the pressure can be several powers of ten off, so any etching, onset or end of growth there is unsure. Up to 400 °C the film is etched as IrO3 in only some functionals (375 to 400 °C in rev-vdW-DF2; 400 °C in optB88-vdW; 100 to 400 °C in RPBE), so that may be their error. At 100 °C that gas's vapour pressure is about 1e-16 Pa in rev-vdW-DF2, 1e-25 Pa in r²SCAN+rVV10, 1e-17 Pa in optB88-vdW and 1e3 Pa in RPBE. In rev-vdW-DF2 at 125 to 475 °C the cycles leave over 1.5 units of adsorbed oxide on each nm². It's crowded by its footprint, a rough rule on which the growth can depend strongly.", "rev-vdW-DF2": 473.0, "r²SCAN+rVV10": 473.0, "optB88-vdW": 498.0}, {"member": "O2 and then H2", "note": "None up to 923 K in RPBE. With shared crowding, 473 K. At 250 °C rev-vdW-DF2 favours solid C after Ir(acac)3, by 0.72 eV an atom; and IrO2 after O2, by 0.47 eV an atom. The model keeps such atoms on top, for another dose to remove, so a real film may be less pure, or that solid. In the model all sites are alike, and each fragment and top has the best place that was found, so on this face every site can act as the step's edge, and the terraces have no paths of their own. The precursor's carbon has no sink in the model's main runs, so any that stays shuts the face, and limits the growth by assumption. A lack of deposition by the precursor alone, or a window's upper end, is therefore no sign that it's stable. In the other limit, if its carbon can also become graphite with no barrier, which may be too easy, the precursor alone first goes on depositing at 250 °C in rev-vdW-DF2. Only bare C atoms and chains become graphite, so any other fragments can jam the face, and delay that by over 100 K. IrO2 or IrO3 leaves as fast as its vapour pressure in the model allows at 325 to 650 °C in rev-vdW-DF2; 500 to 650 °C in r²SCAN+rVV10; 325 to 650 °C in optB88-vdW. That rate is an upper bound, and the pressure can be several powers of ten off, so any etching, onset or end of growth there is unsure. Up to 400 °C the film is etched as IrO3 in only some functionals (375 to 400 °C in rev-vdW-DF2; 400 °C in optB88-vdW; 100 to 400 °C in RPBE), so that may be their error. At 100 °C that gas's vapour pressure is about 1e-16 Pa in rev-vdW-DF2, 1e-25 Pa in r²SCAN+rVV10, 1e-17 Pa in optB88-vdW and 1e3 Pa in RPBE.", "rev-vdW-DF2": 398.0, "r²SCAN+rVV10": 398.0, "optB88-vdW": 448.0}, {"member": "O3", "note": "None up to 923 K in RPBE. With shared crowding, none. At 300 °C rev-vdW-DF2 favours solid C after Ir(acac)3, by 0.64 eV an atom; and IrO2 after O3, by 1.06 eV an atom. The model keeps such atoms on top, for another dose to remove, so a real film may be less pure, or that solid. In the model all sites are alike, and each fragment and top has the best place that was found, so on this face every site can act as the step's edge, and the terraces have no paths of their own. The precursor's carbon has no sink in the model's main runs, so any that stays shuts the face, and limits the growth by assumption. A lack of deposition by the precursor alone, or a window's upper end, is therefore no sign that it's stable. In the other limit, if its carbon can also become graphite with no barrier, which may be too easy, the precursor alone first goes on depositing at 250 °C in rev-vdW-DF2. Only bare C atoms and chains become graphite, so any other fragments can jam the face, and delay that by over 100 K. IrO2 or IrO3 leaves as fast as its vapour pressure in the model allows at 325 and 400 to 650 °C in rev-vdW-DF2; 500 to 650 °C in r²SCAN+rVV10; 325 to 650 °C in optB88-vdW; 75 °C in RPBE. That rate is an upper bound, and the pressure can be several powers of ten off, so any etching, onset or end of growth there is unsure. Up to 400 °C the film is etched as IrO3 in only some functionals (400 °C in rev-vdW-DF2; 400 °C in optB88-vdW; 50 to 400 °C in RPBE), so that may be their error. At 50 °C that gas's vapour pressure is about 1e-21 Pa in rev-vdW-DF2, 1e-30 Pa in r²SCAN+rVV10, 1e-22 Pa in optB88-vdW and 1e2 Pa in RPBE. In rev-vdW-DF2 at 50 to 75 and 150 to 475 °C the cycles leave over 1.5 units of adsorbed oxide on each nm². It's crowded by its footprint, a rough rule on which the growth can depend strongly. Near or below the simulated amounts of O*, DFT's layers rebuild the face or react, so their saturation is unsure, and a real face may go on reacting.", "rev-vdW-DF2": 473.0, "r²SCAN+rVV10": 448.0, "optB88-vdW": 498.0}, {"member": "O3 and then H2", "note": "None up to 923 K in RPBE. With shared crowding, 423 K. At 275 °C rev-vdW-DF2 favours solid C after Ir(acac)3, by 0.67 eV an atom; and IrO2 after O3, by 1.11 eV an atom. The model keeps such atoms on top, for another dose to remove, so a real film may be less pure, or that solid. In the model all sites are alike, and each fragment and top has the best place that was found, so on this face every site can act as the step's edge, and the terraces have no paths of their own. The precursor's carbon has no sink in the model's main runs, so any that stays shuts the face, and limits the growth by assumption. A lack of deposition by the precursor alone, or a window's upper end, is therefore no sign that it's stable. In the other limit, if its carbon can also become graphite with no barrier, which may be too easy, the precursor alone first goes on depositing at 250 °C in rev-vdW-DF2. Only bare C atoms and chains become graphite, so any other fragments can jam the face, and delay that by over 100 K. IrO2 or IrO3 leaves as fast as its vapour pressure in the model allows at 325 and 400 to 650 °C in rev-vdW-DF2; 500 to 650 °C in r²SCAN+rVV10; 325 to 650 °C in optB88-vdW; 75 °C in RPBE. That rate is an upper bound, and the pressure can be several powers of ten off, so any etching, onset or end of growth there is unsure. Up to 400 °C the film is etched as IrO3 in only some functionals (400 °C in rev-vdW-DF2; 400 °C in optB88-vdW; 50 to 400 °C in RPBE), so that may be their error. At 50 °C that gas's vapour pressure is about 1e-21 Pa in rev-vdW-DF2, 1e-30 Pa in r²SCAN+rVV10, 1e-22 Pa in optB88-vdW and 1e2 Pa in RPBE.", "rev-vdW-DF2": 448.0, "r²SCAN+rVV10": 448.0, "optB88-vdW": 448.0}, {"member": "Si2H6", "note": "None up to 923 K in rev-vdW-DF2, r²SCAN+rVV10, optB88-vdW and RPBE. In the model all sites are alike, and each fragment and top has the best place that was found, so on this face every site can act as the step's edge, and the terraces have no paths of their own. The precursor's carbon has no sink in the model's main runs, so any that stays shuts the face, and limits the growth by assumption. A lack of deposition by the precursor alone, or a window's upper end, is therefore no sign that it's stable. In the other limit, if its carbon can also become graphite with no barrier, which may be too easy, the precursor alone first goes on depositing at 250 °C in rev-vdW-DF2. Only bare C atoms and chains become graphite, so any other fragments can jam the face, and delay that by over 100 K."}, {"member": "SiH4", "note": "None up to 923 K in rev-vdW-DF2, r²SCAN+rVV10, optB88-vdW and RPBE. In the model all sites are alike, and each fragment and top has the best place that was found, so on this face every site can act as the step's edge, and the terraces have no paths of their own. The precursor's carbon has no sink in the model's main runs, so any that stays shuts the face, and limits the growth by assumption. A lack of deposition by the precursor alone, or a window's upper end, is therefore no sign that it's stable. In the other limit, if its carbon can also become graphite with no barrier, which may be too easy, the precursor alone first goes on depositing at 250 °C in rev-vdW-DF2. Only bare C atoms and chains become graphite, so any other fragments can jam the face, and delay that by over 100 K."}], "agreement": {"margin": 25.0, "all methods": {"on_each_member's_sign": {"agree": 9, "disagree": 0}, "on_each_pair's_order": {"agree": 26, "disagree": 0, "too_close_to_tell": 10}}, "r²SCAN+rVV10 against rev-vdW-DF2": {"on_each_member's_sign": {"agree": 9, "disagree": 0}, "on_each_pair's_order": {"agree": 27, "disagree": 0, "too_close_to_tell": 9}, "mean_difference": 13.9, "mean_absolute_difference_as_percent_of_the_mean_size": 3.9, "mean_absolute_difference_in_changes_between_members_as_percent_of_their_mean_size": 31.6}, "optB88-vdW against rev-vdW-DF2": {"on_each_member's_sign": {"agree": 9, "disagree": 0}, "on_each_pair's_order": {"agree": 26, "disagree": 0, "too_close_to_tell": 10}, "mean_difference": 11.1, "mean_absolute_difference_as_percent_of_the_mean_size": 2.2, "mean_absolute_difference_in_changes_between_members_as_percent_of_their_mean_size": 22.8}}}, {"quantity": "the width of the film's window of self-limited growth up to 400 °C, in K (25 for each temperature in it)", "methods_and_checks": ["Our own mean-field simulations of thermal ALD on one face of the film, every 25 °C from 50 to 650 °C, with rate constants from plane-wave DFT: rev-vdW-DF2's structures and vibrations, and each functional's single points. Doses are 10 Pa of the precursor for 2 s and 100 Pa of each co-reactant for 10 s. optB88-vdW is close kin to rev-vdW-DF2, and RPBE has no dispersion, which can give a molecule a false barrier to landing. The model has only the film's own surface and buries free carbon only where a quantity says so, so it can miss the decomposition that ends a real window. It assumes that by-products never return, so that an uphill cycle can run, that a dose of Si or B limits itself, and that just one layer of a compound film can react in a cycle, and mixes freely. It also assumes that H and a co-reactant's own species don't crowd the precursor's, though in DFT's layers they do. Many windows rest on that, so a note gives rev-vdW-DF2's value with shared crowding where it differs. Each cycle has its own list of steps, whose choice can change a carbon-bearing precursor's growth hundreds of times, and decide whether there is any. A full layer can jam, since a step's products need their whole size in it, which can give a false lack of growth. Growth can be very sensitive to those sizes: making one residue 7% smaller cut one cycle's a hundredfold, and giving fragments that differ only in H their own sizes, in place of one, moved some onsets by over 200 K, in several functionals alike. Growth counts as the film's where it's near its composition, the precursor doesn't go on depositing with its residues, and no one foreign solid stays favoured, with over one atom a nm² of its foreign elements on the face, through all the doses (in unlimited growth, the precursor's) of the last cycle, or of most of the last ones where they swing. One usually is after some dose, so a real film may be impure. Growth doesn't count as self-limited where a longer dose of the precursor, or of a co-reactant with Al or Zn, was found to raise the deposit steeply, to several layers. All four functionals put every checked deposition from a halide, a carbonyl or RuO4 too far uphill, by about half of its enthalpy's mean size, so a lack of growth, or etching, may be false even where they agree. This model missed our pass mark against published processes (70% of each outcome right, and temperatures within 50 K, better than guessing their median and 75% in order). So did an earlier version, whose cases guided its changes. It ran at its own doses, on flat faces, and is fitted to no case, but wasn't built blind to any. Growth counted, self-limited or not, at any temperature that the paper tried, unless one foreign solid stayed favoured. The figures are rev-vdW-DF2's. Its new cases are too few for a pass. Of 6 processes that grew the metal, it grew it in 3, but all of those are just old cases with one more dose. In 6 that grew an oxide or a nitride, it grew no metal, but nothing else either. For 7 precursors, its temperatures of decomposition were a mean 219 K from the published ones (42% of the absolute temperature; +162 K with its sign), or 120 K (23%; +40 K) if their carbon can become graphite, against 85 K for guessing their median. Many of the published ones are only upper bounds, and one is disputed. On the old cases, which are no test of the changes, it grew the metal in 19 of the 24 that did (RPBE in 4, and rev-vdW-DF2 in 2 if every adsorbate crowds every other), and wrongly in 3 of the 11 that didn't. It was off by 78 K (16%; +58 K) in 18 lowest reported temperatures of growth, against 47 K for guessing, and by 267 K (50%; +255 K) in 8 of decomposition, or 126 K (24%; +37 K) with graphite, against 86 K. Temperatures outside 50 to 650 °C count as those ends, and without graphite 9 of the 15 precursors didn't decompose below 650 °C. Most of the processes that grew the metal burn the ligands of Ru, Rh or Ir, and none confirms the model's growth from a chloride, or of a silicide or an aluminide. The model also missed our pass mark on published processes for Co, Cu, Ni, Pt, W and four nitrides, with no silicide or aluminide among them. They were listed beforehand, but the model was then changed after runs on closely related cycles, and a few weren't calculated. In rev-vdW-DF2 it grew the metal in 13 of 15 that did (7 if every adsorbate crowds every other, and 4 in RPBE), though two of those were only a Cu precursor's own decomposition. The count stayed at 13 until more of nitrogen's steps were added, which made it 14, but that came after these results had been seen, so the gain is no test. It grew the metal in just 2 of 12 more that had been set aside as poorer tests. It grew a conducting nitride in 2 of 10 that did, and only from 450 °C. Of 28 that gave an oxide, another nitride or nothing, it wrongly grew the conductor in 11 (4 with that crowding), and nothing in 14. With O₂ or O₃ as the only co-reactant, all 12 processes of Co, Cu, Ni and W really gave oxides, but it gave the metal in 7. It was off by a mean 122 K (23% of the absolute temperature; +89 K with its sign) in 11 lowest reported temperatures of growth, most of all on the nitrides, against 79 K for guessing their median. In 11 temperatures of decomposition, many only bounds and none on Cu or Ni, it was off by 264 K (51%; +264 K), or 135 K (26%; +84 K) with graphite, against 66 K. Those figures count as 650 °C the 2 that didn't grow below that, and the 7 that didn't decompose (1 with graphite)."], "members": [{"member": "B2H6", "note": "In the model all sites are alike, and each fragment and top has the best place that was found, so on this face every site can act as the step's edge, and the terraces have no paths of their own. The precursor's carbon has no sink in the model's main runs, so any that stays shuts the face, and limits the growth by assumption. A lack of deposition by the precursor alone, or a window's upper end, is therefore no sign that it's stable. In the other limit, if its carbon can also become graphite with no barrier, which may be too easy, the precursor alone first goes on depositing at 250 °C in rev-vdW-DF2. Only bare C atoms and chains become graphite, so any other fragments can jam the face, and delay that by over 100 K. Near or below the simulated amounts of B*, DFT's layers rebuild the face or react, so their saturation is unsure, and a real face may go on reacting.", "rev-vdW-DF2": 0.0, "r²SCAN+rVV10": 0.0, "optB88-vdW": 0.0, "RPBE": 0.0}, {"member": "CH3OH", "note": "In the model all sites are alike, and each fragment and top has the best place that was found, so on this face every site can act as the step's edge, and the terraces have no paths of their own. The precursor's carbon has no sink in the model's main runs, so any that stays shuts the face, and limits the growth by assumption. A lack of deposition by the precursor alone, or a window's upper end, is therefore no sign that it's stable. In the other limit, if its carbon can also become graphite with no barrier, which may be too easy, the precursor alone first goes on depositing at 250 °C in rev-vdW-DF2. Only bare C atoms and chains become graphite, so any other fragments can jam the face, and delay that by over 100 K.", "rev-vdW-DF2": 0.0, "r²SCAN+rVV10": 0.0, "optB88-vdW": 0.0, "RPBE": 0.0}, {"member": "H2", "note": "The precursor's own deposition leaves 25 K of rev-vdW-DF2's window if its carbon can also become graphite with no barrier. At 325 °C rev-vdW-DF2 favours solid C after Ir(acac)3, by 0.65 eV an atom. The model keeps such atoms on top, for another dose to remove, so a real film may be less pure, or that solid. In the model all sites are alike, and each fragment and top has the best place that was found, so on this face every site can act as the step's edge, and the terraces have no paths of their own. The precursor's carbon has no sink in the model's main runs, so any that stays shuts the face, and limits the growth by assumption. A lack of deposition by the precursor alone, or a window's upper end, is therefore no sign that it's stable. In the other limit, if its carbon can also become graphite with no barrier, which may be too easy, the precursor alone first goes on depositing at 250 °C in rev-vdW-DF2. Only bare C atoms and chains become graphite, so any other fragments can jam the face, and delay that by over 100 K.", "rev-vdW-DF2": 200.0, "r²SCAN+rVV10": 175.0, "optB88-vdW": 200.0, "RPBE": 0.0}, {"member": "H2O", "note": "With shared crowding, 25 K. The precursor's own deposition leaves 25 K of rev-vdW-DF2's window if its carbon can also become graphite with no barrier. At 325 °C rev-vdW-DF2 favours solid C after Ir(acac)3, by 0.64 eV an atom. The model keeps such atoms on top, for another dose to remove, so a real film may be less pure, or that solid. In the model all sites are alike, and each fragment and top has the best place that was found, so on this face every site can act as the step's edge, and the terraces have no paths of their own. The precursor's carbon has no sink in the model's main runs, so any that stays shuts the face, and limits the growth by assumption. A lack of deposition by the precursor alone, or a window's upper end, is therefore no sign that it's stable. In the other limit, if its carbon can also become graphite with no barrier, which may be too easy, the precursor alone first goes on depositing at 250 °C in rev-vdW-DF2. Only bare C atoms and chains become graphite, so any other fragments can jam the face, and delay that by over 100 K.", "rev-vdW-DF2": 200.0, "r²SCAN+rVV10": 175.0, "optB88-vdW": 200.0, "RPBE": 0.0}, {"member": "HCOOH", "note": "With shared crowding, 125 K. The precursor's own deposition leaves 0 K of rev-vdW-DF2's window if its carbon can also become graphite with no barrier. At 375 °C rev-vdW-DF2 favours solid C after Ir(acac)3, by 0.63 eV an atom. The model keeps such atoms on top, for another dose to remove, so a real film may be less pure, or that solid. In the model all sites are alike, and each fragment and top has the best place that was found, so on this face every site can act as the step's edge, and the terraces have no paths of their own. The precursor's carbon has no sink in the model's main runs, so any that stays shuts the face, and limits the growth by assumption. A lack of deposition by the precursor alone, or a window's upper end, is therefore no sign that it's stable. In the other limit, if its carbon can also become graphite with no barrier, which may be too easy, the precursor alone first goes on depositing at 250 °C in rev-vdW-DF2. Only bare C atoms and chains become graphite, so any other fragments can jam the face, and delay that by over 100 K.", "rev-vdW-DF2": 100.0, "r²SCAN+rVV10": 75.0, "optB88-vdW": 100.0, "RPBE": 0.0}, {"member": "N2H4", "note": "With shared crowding, 200 K. The precursor's own deposition leaves 0 K of rev-vdW-DF2's window if its carbon can also become graphite with no barrier. At 375 °C rev-vdW-DF2 favours solid C after Ir(acac)3, by 0.63 eV an atom. The model keeps such atoms on top, for another dose to remove, so a real film may be less pure, or that solid. In the model all sites are alike, and each fragment and top has the best place that was found, so on this face every site can act as the step's edge, and the terraces have no paths of their own. The precursor's carbon has no sink in the model's main runs, so any that stays shuts the face, and limits the growth by assumption. A lack of deposition by the precursor alone, or a window's upper end, is therefore no sign that it's stable. In the other limit, if its carbon can also become graphite with no barrier, which may be too easy, the precursor alone first goes on depositing at 250 °C in rev-vdW-DF2. Only bare C atoms and chains become graphite, so any other fragments can jam the face, and delay that by over 100 K.", "rev-vdW-DF2": 100.0, "r²SCAN+rVV10": 50.0, "optB88-vdW": 100.0, "RPBE": 0.0}, {"member": "NH3", "note": "With shared crowding, 125 K. The precursor's own deposition leaves 0 K of rev-vdW-DF2's window if its carbon can also become graphite with no barrier. At 350 °C rev-vdW-DF2 favours solid C after Ir(acac)3, by 0.64 eV an atom. The model keeps such atoms on top, for another dose to remove, so a real film may be less pure, or that solid. In the model all sites are alike, and each fragment and top has the best place that was found, so on this face every site can act as the step's edge, and the terraces have no paths of their own. The precursor's carbon has no sink in the model's main runs, so any that stays shuts the face, and limits the growth by assumption. A lack of deposition by the precursor alone, or a window's upper end, is therefore no sign that it's stable. In the other limit, if its carbon can also become graphite with no barrier, which may be too easy, the precursor alone first goes on depositing at 250 °C in rev-vdW-DF2. Only bare C atoms and chains become graphite, so any other fragments can jam the face, and delay that by over 100 K.", "rev-vdW-DF2": 150.0, "r²SCAN+rVV10": 125.0, "optB88-vdW": 150.0, "RPBE": 0.0}, {"member": "O2", "note": "With shared crowding, 0 K. The precursor's own deposition leaves 50 K of rev-vdW-DF2's window if its carbon can also become graphite with no barrier. At 275 °C rev-vdW-DF2 favours solid C after Ir(acac)3, by 0.66 eV an atom; and IrO2 after O2, by 0.44 eV an atom. The model keeps such atoms on top, for another dose to remove, so a real film may be less pure, or that solid. In the model all sites are alike, and each fragment and top has the best place that was found, so on this face every site can act as the step's edge, and the terraces have no paths of their own. The precursor's carbon has no sink in the model's main runs, so any that stays shuts the face, and limits the growth by assumption. A lack of deposition by the precursor alone, or a window's upper end, is therefore no sign that it's stable. In the other limit, if its carbon can also become graphite with no barrier, which may be too easy, the precursor alone first goes on depositing at 250 °C in rev-vdW-DF2. Only bare C atoms and chains become graphite, so any other fragments can jam the face, and delay that by over 100 K. IrO2 or IrO3 leaves as fast as its vapour pressure in the model allows at 325 to 650 °C in rev-vdW-DF2; 500 to 650 °C in r²SCAN+rVV10; 325 to 650 °C in optB88-vdW. That rate is an upper bound, and the pressure can be several powers of ten off, so any etching, onset or end of growth there is unsure. Up to 400 °C the film is etched as IrO3 in only some functionals (375 to 400 °C in rev-vdW-DF2; 400 °C in optB88-vdW; 100 to 400 °C in RPBE), so that may be their error. At 100 °C that gas's vapour pressure is about 1e-16 Pa in rev-vdW-DF2, 1e-25 Pa in r²SCAN+rVV10, 1e-17 Pa in optB88-vdW and 1e3 Pa in RPBE. In rev-vdW-DF2 at 125 to 475 °C the cycles leave over 1.5 units of adsorbed oxide on each nm². It's crowded by its footprint, a rough rule on which the growth can depend strongly.", "rev-vdW-DF2": 175.0, "r²SCAN+rVV10": 225.0, "optB88-vdW": 175.0, "RPBE": 0.0}, {"member": "O2 and then H2", "note": "With shared crowding, 175 K. The precursor's own deposition leaves 125 K of rev-vdW-DF2's window if its carbon can also become graphite with no barrier. At 250 °C rev-vdW-DF2 favours solid C after Ir(acac)3, by 0.72 eV an atom; and IrO2 after O2, by 0.47 eV an atom. The model keeps such atoms on top, for another dose to remove, so a real film may be less pure, or that solid. In the model all sites are alike, and each fragment and top has the best place that was found, so on this face every site can act as the step's edge, and the terraces have no paths of their own. The precursor's carbon has no sink in the model's main runs, so any that stays shuts the face, and limits the growth by assumption. A lack of deposition by the precursor alone, or a window's upper end, is therefore no sign that it's stable. In the other limit, if its carbon can also become graphite with no barrier, which may be too easy, the precursor alone first goes on depositing at 250 °C in rev-vdW-DF2. Only bare C atoms and chains become graphite, so any other fragments can jam the face, and delay that by over 100 K. IrO2 or IrO3 leaves as fast as its vapour pressure in the model allows at 325 to 650 °C in rev-vdW-DF2; 500 to 650 °C in r²SCAN+rVV10; 325 to 650 °C in optB88-vdW. That rate is an upper bound, and the pressure can be several powers of ten off, so any etching, onset or end of growth there is unsure. Up to 400 °C the film is etched as IrO3 in only some functionals (375 to 400 °C in rev-vdW-DF2; 400 °C in optB88-vdW; 100 to 400 °C in RPBE), so that may be their error. At 100 °C that gas's vapour pressure is about 1e-16 Pa in rev-vdW-DF2, 1e-25 Pa in r²SCAN+rVV10, 1e-17 Pa in optB88-vdW and 1e3 Pa in RPBE.", "rev-vdW-DF2": 250.0, "r²SCAN+rVV10": 300.0, "optB88-vdW": 225.0, "RPBE": 0.0}, {"member": "O3", "note": "With shared crowding, 0 K. The precursor's own deposition leaves 50 K of rev-vdW-DF2's window if its carbon can also become graphite with no barrier. At 300 °C rev-vdW-DF2 favours solid C after Ir(acac)3, by 0.64 eV an atom; and IrO2 after O3, by 1.06 eV an atom. The model keeps such atoms on top, for another dose to remove, so a real film may be less pure, or that solid. In the model all sites are alike, and each fragment and top has the best place that was found, so on this face every site can act as the step's edge, and the terraces have no paths of their own. The precursor's carbon has no sink in the model's main runs, so any that stays shuts the face, and limits the growth by assumption. A lack of deposition by the precursor alone, or a window's upper end, is therefore no sign that it's stable. In the other limit, if its carbon can also become graphite with no barrier, which may be too easy, the precursor alone first goes on depositing at 250 °C in rev-vdW-DF2. Only bare C atoms and chains become graphite, so any other fragments can jam the face, and delay that by over 100 K. IrO2 or IrO3 leaves as fast as its vapour pressure in the model allows at 325 and 400 to 650 °C in rev-vdW-DF2; 500 to 650 °C in r²SCAN+rVV10; 325 to 650 °C in optB88-vdW; 75 °C in RPBE. That rate is an upper bound, and the pressure can be several powers of ten off, so any etching, onset or end of growth there is unsure. Up to 400 °C the film is etched as IrO3 in only some functionals (400 °C in rev-vdW-DF2; 400 °C in optB88-vdW; 50 to 400 °C in RPBE), so that may be their error. At 50 °C that gas's vapour pressure is about 1e-21 Pa in rev-vdW-DF2, 1e-30 Pa in r²SCAN+rVV10, 1e-22 Pa in optB88-vdW and 1e2 Pa in RPBE. In rev-vdW-DF2 at 50 to 75 and 150 to 475 °C the cycles leave over 1.5 units of adsorbed oxide on each nm². It's crowded by its footprint, a rough rule on which the growth can depend strongly. Near or below the simulated amounts of O*, DFT's layers rebuild the face or react, so their saturation is unsure, and a real face may go on reacting.", "rev-vdW-DF2": 200.0, "r²SCAN+rVV10": 250.0, "optB88-vdW": 175.0, "RPBE": 0.0}, {"member": "O3 and then H2", "note": "With shared crowding, 250 K. The precursor's own deposition leaves 75 K of rev-vdW-DF2's window if its carbon can also become graphite with no barrier. At 275 °C rev-vdW-DF2 favours solid C after Ir(acac)3, by 0.67 eV an atom; and IrO2 after O3, by 1.11 eV an atom. The model keeps such atoms on top, for another dose to remove, so a real film may be less pure, or that solid. In the model all sites are alike, and each fragment and top has the best place that was found, so on this face every site can act as the step's edge, and the terraces have no paths of their own. The precursor's carbon has no sink in the model's main runs, so any that stays shuts the face, and limits the growth by assumption. A lack of deposition by the precursor alone, or a window's upper end, is therefore no sign that it's stable. In the other limit, if its carbon can also become graphite with no barrier, which may be too easy, the precursor alone first goes on depositing at 250 °C in rev-vdW-DF2. Only bare C atoms and chains become graphite, so any other fragments can jam the face, and delay that by over 100 K. IrO2 or IrO3 leaves as fast as its vapour pressure in the model allows at 325 and 400 to 650 °C in rev-vdW-DF2; 500 to 650 °C in r²SCAN+rVV10; 325 to 650 °C in optB88-vdW; 75 °C in RPBE. That rate is an upper bound, and the pressure can be several powers of ten off, so any etching, onset or end of growth there is unsure. Up to 400 °C the film is etched as IrO3 in only some functionals (400 °C in rev-vdW-DF2; 400 °C in optB88-vdW; 50 to 400 °C in RPBE), so that may be their error. At 50 °C that gas's vapour pressure is about 1e-21 Pa in rev-vdW-DF2, 1e-30 Pa in r²SCAN+rVV10, 1e-22 Pa in optB88-vdW and 1e2 Pa in RPBE.", "rev-vdW-DF2": 225.0, "r²SCAN+rVV10": 250.0, "optB88-vdW": 225.0, "RPBE": 0.0}, {"member": "Si2H6", "note": "In the model all sites are alike, and each fragment and top has the best place that was found, so on this face every site can act as the step's edge, and the terraces have no paths of their own. The precursor's carbon has no sink in the model's main runs, so any that stays shuts the face, and limits the growth by assumption. A lack of deposition by the precursor alone, or a window's upper end, is therefore no sign that it's stable. In the other limit, if its carbon can also become graphite with no barrier, which may be too easy, the precursor alone first goes on depositing at 250 °C in rev-vdW-DF2. Only bare C atoms and chains become graphite, so any other fragments can jam the face, and delay that by over 100 K.", "rev-vdW-DF2": 0.0, "r²SCAN+rVV10": 0.0, "optB88-vdW": 0.0, "RPBE": 0.0}, {"member": "SiH4", "note": "In the model all sites are alike, and each fragment and top has the best place that was found, so on this face every site can act as the step's edge, and the terraces have no paths of their own. The precursor's carbon has no sink in the model's main runs, so any that stays shuts the face, and limits the growth by assumption. A lack of deposition by the precursor alone, or a window's upper end, is therefore no sign that it's stable. In the other limit, if its carbon can also become graphite with no barrier, which may be too easy, the precursor alone first goes on depositing at 250 °C in rev-vdW-DF2. Only bare C atoms and chains become graphite, so any other fragments can jam the face, and delay that by over 100 K.", "rev-vdW-DF2": 0.0, "r²SCAN+rVV10": 0.0, "optB88-vdW": 0.0, "RPBE": 0.0}], "agreement": {"margin": 25.0, "all methods but RPBE": {"on_each_member's_sign": {"agree": 9, "disagree": 0, "too_close_to_tell": 4}, "on_each_pair's_order": {"agree": 56, "disagree": 0, "too_close_to_tell": 22}}, "all methods": {"on_each_member's_sign": {"agree": 0, "disagree": 0, "too_close_to_tell": 13}, "on_each_pair's_order": {"agree": 0, "disagree": 0, "too_close_to_tell": 78}}, "r²SCAN+rVV10 against rev-vdW-DF2": {"on_each_member's_sign": {"agree": 9, "disagree": 0, "too_close_to_tell": 4}, "on_each_pair's_order": {"agree": 59, "disagree": 0, "too_close_to_tell": 19}, "mean_difference": 1.92, "mean_absolute_difference_as_percent_of_the_mean_size": 20.3, "mean_absolute_difference_in_changes_between_members_as_percent_of_their_mean_size": 34.3}, "optB88-vdW against rev-vdW-DF2": {"on_each_member's_sign": {"agree": 9, "disagree": 0, "too_close_to_tell": 4}, "on_each_pair's_order": {"agree": 57, "disagree": 0, "too_close_to_tell": 21}, "mean_difference": -3.85, "mean_absolute_difference_as_percent_of_the_mean_size": 3.1, "mean_absolute_difference_in_changes_between_members_as_percent_of_their_mean_size": 6.4}, "RPBE against rev-vdW-DF2": {"on_each_member's_sign": {"agree": 0, "disagree": 0, "too_close_to_tell": 13}, "on_each_pair's_order": {"agree": 0, "disagree": 0, "too_close_to_tell": 78}, "mean_difference": -123.0, "mean_absolute_difference_as_percent_of_the_mean_size": 100.0, "mean_absolute_difference_in_changes_between_members_as_percent_of_their_mean_size": 100.0}}}]}